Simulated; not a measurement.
{"formula": "YMn2Al9", "space_group": "P6/mmm", "property": "magnetocrystalline anisotropy and orbital moments", "method": {"name": "r²SCAN with spin–orbit coupling, in the projected form, by second variation, summed by tetrahedra", "program": "dft", "known_error": "On 20 ferromagnetic metals in our tests, given their measured structures and orders, it had the measured easy direction for 16 and the anisotropy constant within a factor of two for 10, but another order can reverse its sign. r²SCAN has no unique form for spins that can tilt. On 60 random magnets with small cells, in the DFT code but with smearing, older PAW data and coarser k-meshes, the spin–orbit part in its multicollinear form, which we trust less, differed from the projected form's by a median of 21%, and had the other sign for 6. In the projected form, second variation came within 10% of self-consistent runs for 56 of the 58 of those that had both."}, "notes": ["The anisotropy is for 0 K, and includes the dipolar energy. We haven't tested the orbital moments against measurements.", "An element's sites are numbered as they come in the structure.", "The remaining notes are on the crystal's structure and ground state.", "r²SCAN can give a metal moments that are too large, or that the real one lacks, and can choose the wrong order."], "caution": "Some of these results are doubtful; see the notes after them.", "structure": {"cell": {"a": 8.657, "c": 3.021}, "sites": [["Y", "1a", 0, 0, 0], ["Mn", "2c", "1/3", "2/3", 0], ["Al", "3f", 0.5, 0, 0], ["Al", "6m", 0.1883, 0.3766, 0.5]], "relaxed_in": "r²SCAN", "starting_structure": "a guess, made by putting other elements into a structure that a learned potential had relaxed, and scaling its cell"}, "values": {"anisotropy_constant_MJ_per_m3": 0.042, "anisotropy_energy_meV_per_magnetic_atom": 0.026, "easy_axis": "c", "hard_axis": "[210]", "direction_is_clear_of_the_k_point_error": true, "orbital_moments_μB": {"spins along c": {"Mn": 0.015}, "spins along b": {"Mn": 0.021}}}, "ground_state": {"method": "r²SCAN", "program": "dft", "energy_above_hull_meV_per_atom": 125, "magnetic_order": "ferrimagnetic", "kind_of_order_is_decided_in_this_method": false}, "notes_on_the_results": {"notes": ["In the calculated order, spins are parallel out to 3.02 Å, and opposed in 1/3 of the Mn–Mn pairs at 5.00 Å and in 1/3 at 5.84 Å. The real crystal's pattern can be another.", "Spin–orbit coupling is added to the collinear state by second variation. In r²SCAN the spin moments within atomic spheres are Mn ±2.49; Al1 ±0.05 and 0.00; Al2 ±0.05 μB.", "The easiest direction is c. Spins along b cost 0.0256 meV per magnetic atom more, and along [210], the hardest, 0.0285. The barrier between the first two is K = 0.042 MJ/m³, to within about 0.005 from the k-points and how they are summed. The order has less symmetry than the crystal, and this is for the domain whose spins are reversed by the shortest step along [110] and kept by that along b.", "In meV per magnetic atom, the energy along b less that along c is made of −0.0017 from spin–orbit coupling in second variation with smearing, −0.0061 from removing the smearing and +0.0334 from the dipolar fields between the atoms (without a sample's shape). Half the change in each element's spin–orbit energy is Y −0.0103, Mn +0.0091, Al +0.0011. That splits what two elements cause together equally between them, and would add up to the first part if second order were exact. The shares leave out what removing the smearing adds, so they are at best a rough guide to which element causes the anisotropy.", "Orbital moments are means over a site's atoms, projected on orthogonalised (Löwdin) atomic orbitals, in second variation, and positive where parallel to the atom's spin.", "The elements' parts nearly cancel, so second variation may be far off a self-consistent result.", "The dipolar part is summed over the spin density of the run without spin–orbit coupling. It leaves out each atom's field on itself, taking an atom to be all the points that lie nearest to it. With touching spheres as the atoms, it would be +0.0336 meV per magnetic atom, in place of +0.0334.", "In its projected form, r²SCAN sees the spin density only along the direction that is being tested, so a tilt of the spins away from that direction has no exchange field.", "The moments in this calculation differ from the ground state's by up to 0.17 μB, so it may be in another electronic state, with another anisotropy.", "The finest k-mesh has 960 points. The directions' energies are summed on it by tetrahedra, which have no smearing but converge more slowly with the k-mesh. The density, the spin and orbital moments and the elements' shares have a Gaussian smearing of 0.1 eV. The PAW data and the cutoff, of 528 eV, are the defaults of the DFT code.", "The remaining notes are on the crystal's structure and ground state.", "The crystal's relaxation moved far from the starting structure.", "The magnetic order is undecided, since the runs disagree on how the lowest states rank."]}, "run_times": {"this_property": ["r²SCAN single point (24 atoms, 120 k-points, spin-polarised): 65 s on 8 vCPUs (Intel Xeon).", "NumPy and SciPy, dipolar sum over the spin density: 22 s on 8 vCPUs (Intel Xeon).", "r²SCAN single point with force-theorem magnetic anisotropy, continued from the converged state (24 atoms, 120 k-points, 960-point k-mesh for the non-self-consistent bands, spin-polarised): 8.0 min on 8 vCPUs (Intel Xeon).", "Together these used 76 vCPU-minutes."]}}